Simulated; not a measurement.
{"formula": "Ba2RhOF6", "space_group": "Cc", "property": "Bader charges", "method": {"name": "r²SCAN, with Bader's analysis of the density", "program": "our DFT code", "known_error": "In our tests on over 100 crystals, our DFT code's and VASP's mean charges of an element differed by 0.01 e in the median, and by about 0.3 e at most, in perchlorates, where our DFT code's match a calculation with all the electrons."}, "notes": ["Sites are numbered by element in the order of the structure's list, and are given only where an element's atoms differ by 0.05 e or more.", "A Bader charge is not an oxidation state: in a salt it's usually smaller, and in an alloy it also counts how the atoms share the space.", "Our own script averages the atoms' charges, and gives any maximum of the density on a bond between two like atoms of a non-metal or metalloid to those atoms.", "The remaining notes are on the crystal's structure and ground state.", "r²SCAN can choose the wrong magnetic order, or give one to a crystal that really has none."], "caution": "The crystal's structure or ground state is in some doubt; see the notes after the results.", "structure": {"cell": {"a": 11.445, "b": 9.377, "c": 7.035, "beta": 125.48}, "sites": [["Ba", "4a", 0, 0.1208, 0], ["Ba", "4a", 0.2022, 0.3291, 0.6559], ["Rh", "4a", 0.3762, 0.003, 0.5402], ["O", "4a", 0.368, 0.0738, 0.783], ["F", "4a", 0.0026, 0.1479, 0.3754], ["F", "4a", 0.0635, 0.4082, 0.1753], ["F", "4a", 0.1863, 0.089, 0.8893], ["F", "4a", 0.2796, 0.185, 0.3779], ["F", "4a", 0.318, 0.4619, 0.0504], ["F", "4a", 0.4762, 0.1721, 0.2089]], "relaxed_in": "r²SCAN", "starting_structure": "a guess, made by putting other elements into another crystal's structure, and relaxing or resizing it with learned potentials"}, "values": {"mean_charges_e": {"Ba": 1.74, "Rh": 1.82, "O": -0.83, "F": -0.74}, "charges_of_unlike_sites_e": {"F1": -0.84, "F2": -0.68, "F3": -0.7, "F4": -0.71, "F5": -0.85, "F6": -0.68}, "mean_basin_volumes_Å3": {"Ba": 23.0, "Rh": 10.8, "O": 12.0, "F": 14.2}}, "ground_state": {"method": "r²SCAN", "program": "our DFT code", "energy_above_hull_meV_per_atom": 3, "magnetic_order": "antiferromagnetic"}, "notes_on_the_results": {"notes": ["The remaining notes are on the crystal's structure and ground state.", "In r²SCAN, a gap as narrow as this crystal's is often half the real one, or less."]}, "run_times": {"this_property": ["Our DFT code, r²SCAN single point with Bader charges (20 atoms, 140 k-points, spin-polarised): 2.1 min on 16 vCPUs (AMD EPYC)."]}}